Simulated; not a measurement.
{"formula": "In4SiS4", "space_group": "Cc", "property": "Bader charges", "method": {"name": "r²SCAN+rVV10, with Bader's analysis of the density", "program": "our DFT code", "known_error": "In our tests on over 100 crystals, our DFT code's and VASP's mean charges of an element differed by 0.01 e in the median, and by about 0.3 e at most, in perchlorates, where our DFT code's match a calculation with all the electrons."}, "notes": ["Sites are numbered by element in the order of the structure's list, and are given only where an element's atoms differ by 0.05 e or more.", "A Bader charge is not an oxidation state: in a salt it's usually smaller, and in an alloy it also counts how the atoms share the space.", "Our own script averages the atoms' charges, and gives any maximum of the density on a bond between two like atoms of a non-metal or metalloid to those atoms."], "caution": "The crystal's structure or ground state is in some doubt; see the notes after the results.", "values": {"mean_charges_e": {"In": 0.6, "Si": 2.68, "S": -1.27}, "charges_of_unlike_sites_e": {"In1": 0.66, "In2": 0.46, "In3": 0.7, "In4": 0.58}, "mean_basin_volumes_Å3": {"In": 27.1, "Si": 5.7, "S": 28.6}}, "structure": {"cell": {"a": 13.619, "b": 10.829, "c": 6.843, "beta": 115.15}, "sites": [["In", "4a", 0, 0.1101, 0], ["In", "4a", 0.1755, 0.3877, 0.2787], ["In", "4a", 0.0449, 0.3902, 0.5886], ["In", "4a", 0.2329, 0.1072, 0.4587], ["Si", "4a", 0.3114, 0.2576, 0.9741], ["S", "4a", 0.1522, 0.19, 0.7898], ["S", "4a", 0.3097, 0.4426, 0.0816], ["S", "4a", 0.4018, 0.2462, 0.7841], ["S", "4a", 0.3974, 0.1483, 0.2538]], "relaxed_in": "r²SCAN+rVV10", "starting_structure": "a guess, made by putting other elements into another crystal's structure, and relaxing or resizing it with learned potentials"}, "ground_state": {"method": "r²SCAN+rVV10", "program": "our DFT code", "energy_above_hull_meV_per_atom": 93, "magnetic_order": "none"}, "notes_on_the_results": {"notes": ["The remaining notes are on the crystal's structure and ground state.", "The crystal's relaxation moved far from the starting structure.", "At its size, the gap in r²SCAN+rVV10 is typically 20 to 40% too narrow, by our tests, and can be under half the real one."]}, "run_times": {"this_property": ["Our DFT code, r²SCAN+rVV10 single point with Bader charges (18 atoms, 96 k-points): 21 s on 16 vCPUs (AMD EPYC)."]}}